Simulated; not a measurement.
{"series": "Ru clusters on bare TiN(100)", "what_changes": "the number of atoms", "about": "These values are gathered from the members' own records, and the series may have further members that aren't given here. A pair of members is compared in the methods that have both. The methods disagree on it if two put it in opposite orders, each by more than any stated margin, and it's otherwise too close to tell if one is within that margin. Signs are counted likewise. A percentage is null where the mean size is within the margin. Agreement between methods doesn't show that they're right.", "quantities": [{"quantity": "binding of the last atom, against a lone adatom, in eV", "methods_and_checks": ["Slab DFT in our DFT code, on the lowest flat and heaped clusters that a search with learned potentials and DFT found. Each semilocal method relaxed those, and any hybrid's or VASP's values are single points. A positive binding is a gain. One that breaks or much stretches a bond of the slab counts as reacted, and is used only where no other was found, or where most clusters react. A cluster is heaped if an atom sits on top of others, or stands over 1.2 Å above one and clearly further from the slab, so an upright one counts. Any other is called flat, and can be tilted, puckered or even three-dimensional. Either may be a saddle. This method missed our own marks against measurements. In r²SCAN+rVV10, dimers' binding on metals had a median error of 47% (0.09 eV; always guessing the measured median gives 34%), too strong in 6 of 14, with the right sign in 10 of 11 changes over 0.1 eV. Lone atoms' binding, nearly all on metals, had a median error of 26% (0.53 eV; always guessing the measured median gives 15%), too strong in 21 of 26, with the right sign in 48 of 62 changes over 0.1 eV. Whether the flat cluster of six is the lower gave the observed wetting in 50 of 59 pairs, and wrongly said 'wets' in 9 and 'does not wet' in 0, while guessing that metals alone are wetted gets 50. No nitride, silica or passivated face was among these. The search can miss a form's lowest cluster, and the slab, its mesh or a sheet's cell can be too small. A search of twice the effort from another seed, on 25 random pairs whose surface mostly stays intact, ended over 0.1 eV lower for 8 of 129 structures and as much higher for 1 (by at most 1.2 eV, or 11% of that one's binding against free atoms). It found 6 forms that the first hadn't, and missed 3. With a denser mesh (and a metal one layer thicker) or a wider sheet, the binding per atom of 12 clusters of four against free atoms moved by at most 0.09 eV (2%). Heaped less flat moved by at most 0.11 eV (10% of its mean size), but for one case whose new search missed the lowest heap, by 2.0 eV."], "members": [{"member": "2 atoms", "r²SCAN+rVV10": 1.05, "RPBE": 0.93, "PBEsol": 1.13}, {"member": "3 atoms", "r²SCAN+rVV10": 1.21, "RPBE": 1.18, "PBEsol": 1.44}, {"member": "4 atoms", "r²SCAN+rVV10": 1.44, "RPBE": 1.32, "PBEsol": 1.79}, {"member": "5 atoms", "r²SCAN+rVV10": 2.16, "RPBE": 2.14, "PBEsol": 2.08}, {"member": "6 atoms", "r²SCAN+rVV10": 1.25, "RPBE": 1.15, "PBEsol": 1.4}], "agreement": {"margin": 0.05, "all methods": {"on_each_member's_sign": {"agree": 5, "disagree": 0}, "on_each_pair's_order": {"agree": 9, "disagree": 0, "too_close_to_tell": 1}}, "RPBE against r²SCAN+rVV10": {"on_each_member's_sign": {"agree": 5, "disagree": 0}, "on_each_pair's_order": {"agree": 9, "disagree": 0, "too_close_to_tell": 1}, "mean_difference": -0.078, "mean_absolute_difference_as_percent_of_the_mean_size": 5.5, "mean_absolute_difference_in_changes_between_members_as_percent_of_their_mean_size": 11.8}, "PBEsol against r²SCAN+rVV10": {"on_each_member's_sign": {"agree": 5, "disagree": 0}, "on_each_pair's_order": {"agree": 9, "disagree": 0, "too_close_to_tell": 1}, "mean_difference": 0.146, "mean_absolute_difference_as_percent_of_the_mean_size": 12.5, "mean_absolute_difference_in_changes_between_members_as_percent_of_their_mean_size": 41.2}}}, {"quantity": "energy per atom over the bulk metal, in eV", "methods_and_checks": ["Slab DFT in our DFT code, on the lowest flat and heaped clusters that a search with learned potentials and DFT found. Each semilocal method relaxed those, and any hybrid's or VASP's values are single points. A positive binding is a gain. One that breaks or much stretches a bond of the slab counts as reacted, and is used only where no other was found, or where most clusters react. A cluster is heaped if an atom sits on top of others, or stands over 1.2 Å above one and clearly further from the slab, so an upright one counts. Any other is called flat, and can be tilted, puckered or even three-dimensional. Either may be a saddle. This method missed our own marks against measurements. In r²SCAN+rVV10, dimers' binding on metals had a median error of 47% (0.09 eV; always guessing the measured median gives 34%), too strong in 6 of 14, with the right sign in 10 of 11 changes over 0.1 eV. Lone atoms' binding, nearly all on metals, had a median error of 26% (0.53 eV; always guessing the measured median gives 15%), too strong in 21 of 26, with the right sign in 48 of 62 changes over 0.1 eV. Whether the flat cluster of six is the lower gave the observed wetting in 50 of 59 pairs, and wrongly said 'wets' in 9 and 'does not wet' in 0, while guessing that metals alone are wetted gets 50. No nitride, silica or passivated face was among these. The search can miss a form's lowest cluster, and the slab, its mesh or a sheet's cell can be too small. A search of twice the effort from another seed, on 25 random pairs whose surface mostly stays intact, ended over 0.1 eV lower for 8 of 129 structures and as much higher for 1 (by at most 1.2 eV, or 11% of that one's binding against free atoms). It found 6 forms that the first hadn't, and missed 3. With a denser mesh (and a metal one layer thicker) or a wider sheet, the binding per atom of 12 clusters of four against free atoms moved by at most 0.09 eV (2%). Heaped less flat moved by at most 0.11 eV (10% of its mean size), but for one case whose new search missed the lowest heap, by 2.0 eV."], "members": [{"member": "2 atoms", "r²SCAN+rVV10": 2.5, "RPBE": 2.37, "PBEsol": 2.65}, {"member": "3 atoms", "r²SCAN+rVV10": 2.27, "RPBE": 2.13, "PBEsol": 2.36}, {"member": "4 atoms", "r²SCAN+rVV10": 2.1, "RPBE": 1.97, "PBEsol": 2.12}, {"member": "5 atoms", "r²SCAN+rVV10": 1.85, "RPBE": 1.72, "PBEsol": 1.93}, {"member": "6 atoms", "r²SCAN+rVV10": 1.84, "RPBE": 1.71, "PBEsol": 1.91}], "agreement": {"margin": 0.04, "all methods": {"on_each_member's_sign": {"agree": 5, "disagree": 0}, "on_each_pair's_order": {"agree": 9, "disagree": 0, "too_close_to_tell": 1}}, "RPBE against r²SCAN+rVV10": {"on_each_member's_sign": {"agree": 5, "disagree": 0}, "on_each_pair's_order": {"agree": 9, "disagree": 0, "too_close_to_tell": 1}, "mean_difference": -0.132, "mean_absolute_difference_as_percent_of_the_mean_size": 6.3, "mean_absolute_difference_in_changes_between_members_as_percent_of_their_mean_size": 1.1}, "PBEsol against r²SCAN+rVV10": {"on_each_member's_sign": {"agree": 5, "disagree": 0}, "on_each_pair's_order": {"agree": 9, "disagree": 0, "too_close_to_tell": 1}, "mean_difference": 0.082, "mean_absolute_difference_as_percent_of_the_mean_size": 3.9, "mean_absolute_difference_in_changes_between_members_as_percent_of_their_mean_size": 16.1}}}, {"quantity": "heaped less flat, for the whole cluster (positive if flat is lower), in eV", "methods_and_checks": ["Slab DFT in our DFT code, on the lowest flat and heaped clusters that a search with learned potentials and DFT found. Each semilocal method relaxed those, and any hybrid's or VASP's values are single points. A positive binding is a gain. One that breaks or much stretches a bond of the slab counts as reacted, and is used only where no other was found, or where most clusters react. A cluster is heaped if an atom sits on top of others, or stands over 1.2 Å above one and clearly further from the slab, so an upright one counts. Any other is called flat, and can be tilted, puckered or even three-dimensional. Either may be a saddle. This method missed our own marks against measurements. In r²SCAN+rVV10, dimers' binding on metals had a median error of 47% (0.09 eV; always guessing the measured median gives 34%), too strong in 6 of 14, with the right sign in 10 of 11 changes over 0.1 eV. Lone atoms' binding, nearly all on metals, had a median error of 26% (0.53 eV; always guessing the measured median gives 15%), too strong in 21 of 26, with the right sign in 48 of 62 changes over 0.1 eV. Whether the flat cluster of six is the lower gave the observed wetting in 50 of 59 pairs, and wrongly said 'wets' in 9 and 'does not wet' in 0, while guessing that metals alone are wetted gets 50. No nitride, silica or passivated face was among these. The search can miss a form's lowest cluster, and the slab, its mesh or a sheet's cell can be too small. A search of twice the effort from another seed, on 25 random pairs whose surface mostly stays intact, ended over 0.1 eV lower for 8 of 129 structures and as much higher for 1 (by at most 1.2 eV, or 11% of that one's binding against free atoms). It found 6 forms that the first hadn't, and missed 3. With a denser mesh (and a metal one layer thicker) or a wider sheet, the binding per atom of 12 clusters of four against free atoms moved by at most 0.09 eV (2%). Heaped less flat moved by at most 0.11 eV (10% of its mean size), but for one case whose new search missed the lowest heap, by 2.0 eV."], "members": [{"member": "3 atoms", "r²SCAN+rVV10": 0.8, "RPBE": 0.49, "PBEsol": 1.07}, {"member": "4 atoms", "r²SCAN+rVV10": 0.23, "RPBE": 0.14, "PBEsol": 0.7}, {"member": "5 atoms", "r²SCAN+rVV10": -0.86, "RPBE": -0.99, "PBEsol": -0.69}, {"member": "6 atoms", "r²SCAN+rVV10": -0.36, "RPBE": -0.46, "PBEsol": -0.05}], "agreement": {"margin": 0.05, "all methods": {"on_each_member's_sign": {"agree": 3, "disagree": 0, "too_close_to_tell": 1}, "on_each_pair's_order": {"agree": 6, "disagree": 0}}, "RPBE against r²SCAN+rVV10": {"on_each_member's_sign": {"agree": 4, "disagree": 0}, "on_each_pair's_order": {"agree": 6, "disagree": 0}, "mean_difference": -0.158, "mean_absolute_difference_as_percent_of_the_mean_size": 28.0, "mean_absolute_difference_in_changes_between_members_as_percent_of_their_mean_size": 12.4}, "PBEsol against r²SCAN+rVV10": {"on_each_member's_sign": {"agree": 3, "disagree": 0, "too_close_to_tell": 1}, "on_each_pair's_order": {"agree": 6, "disagree": 0}, "mean_difference": 0.305, "mean_absolute_difference_as_percent_of_the_mean_size": 54.2, "mean_absolute_difference_in_changes_between_members_as_percent_of_their_mean_size": 16.9}}}]}